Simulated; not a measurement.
{"reaction": "Hf(CH3O)3Cp + HOSiH2OSiH2OH → Hf(OSiH2OSiH2OH)(CH3O)2Cp + CH3OH", "site": "HOSiH2OSiH2OH stands for a pair of neighbouring silanols. The surface is silica.", "what": "Exchange. It was sought as a relay, in which the first OH binds to the molecule's centre and gives its H to the second OH, which gives its own to the ligand.", "abbreviations": {"Cp": "cyclopentadienyl, C5H5"}, "about": "In area-selective deposition, unwanted growth often starts at a few sites or flaws of the surface that should stay bare. This is one first reaction at such a site, of a precursor, a fragment of one, an inhibitor, a co-reactant or a by-product. The second reactant is a small molecule that stands for one site of a surface, and its other groups only cap the bonds that would go on into the solid. It's free in the gas, so it lacks the solid's stiffness, crowding and neighbouring sites, and a cap that bends round and binds can set a value or a trend. Each molecule is taken as a monomer, though some dimerise, as many of Al's do. The entropies and rates are those of two free molecules, so they don't give a chance of sticking to a surface. The reaction was listed by rule, so the same pair may react faster in another way, and its molecules may never have been made. A complex may be held by a cap, and needn't be the lowest. Formulas show which atoms were joined at the start, and no multiple bonds.", "method": {"program": "PySCF 2.15.1, in Gaussian basis sets with density fitting. Elements beyond Kr have scalar-relativistic core potentials, and lighter ones no relativity.", "search": "The learned potential OrbMol-v2 searched each molecule's shapes, conformers and spins. It sought the path from random guesses with the bonds half made, and by drawing the free molecules together, and followed each saddle down on both sides. Isomers of one complex are taken to interconvert freely.", "structures": "The lowest few forms of each molecule and the lowest path's saddles were relaxed in ωB97X-D3(BJ), in def2-TZVP with def2-SVP on C and H. So were that path's intermediates, and the reactants' complex and the deepest one where the potential binds them by over 34 kJ/mol, in one whole spin. That functional also gave the harmonic vibrations (by finite differences), the dipoles, the Mayer bond orders and the Hirshfeld charges, whose free atoms are spherical, spin-restricted Hartree–Fock ones.", "energies": "Single points on those structures in def2-TZVPD, with no counterpoise correction. ωB97M-V is the main method, and each molecule has the spin that is lowest in it. Open shells are unrestricted, and so is a singlet saddle, pair's complex or molecule with a partly filled d shell, where ωB97X-D3(BJ) finds that lower. Those states were tested for stability only in that functional, from which the others start. The d⁰ molecules of Cr, Ru and Os were tested too, unless a doubt says otherwise, but are taken as open shells only where all four functionals prefer that by 8 kJ/mol or more, since exact exchange favours it. Other singlet molecules are restricted and untested. r²SCAN has no exact exchange, and usually puts barriers too low. Spin–orbit coupling is left out, but for the levels of free O, OH and halogen atoms, which are from separate first-order PBE0 runs in our DFT code.", "thermal_terms": "Ideal gases at 1 bar, of rigid rotors with unscaled harmonic vibrations, each in one conformer. The entropy of modes under about 100 cm⁻¹ is damped by Grimme's formula. All the methods share these terms."}, "known_errors": ["Against measurements on small molecules, ωB97M-V missed three of our five marks. Its reaction enthalpies are off by 7 kJ/mol on average (8%) in 27 cases with no transition metal, which passed, and by 20 (24%) in 14 with one, which missed. Its 16 rates of abstraction are off threefold on average, which passed. Its 12 other rates are off twentyfold, and their changes between like cases by 106%, which missed. The worst are its only two of transition metals: Ti(NMe2)4 with NH3 is ten million times too slow, for no known reason, and Fe(CO)4 with H2, which changes spin, 20,000 times too fast. Its 20 activation energies are off by 7 kJ/mol (42%), which missed. In that order CCSD(T), which lacks that Ti case, is off by 6%, 16%, elevenfold, eightfold and 21%. Four more cases have no calculated rate. Nearly all the rates are of silanes and germanes, and none is of Mo, W, Ru, Rh or Ir, nor of an exchange between centres, a silylation, an addition to an oxo or a transfer of O.", "In 47 random cases with a rate, most of them small, a separate search from other random starts gave one over ten times higher in 1 (2%), by 300,000 times, and over ten times lower in 2.", "DFT refines only the potential's lowest saddle for a stage, unless that fails. ", "No site's model was checked against a measurement on a surface. So a small difference between two sites may be chance."], "molecules": {"Hf(CH3O)3Cp": {"spin": "singlet", "reacting_bonds": ["Hf–O 1.94 Å, order 1.02"], "charges_e": ["Hf +0.73"], "dipole_D": 1.52, "symmetry_number": 1}, "HOSiH2OSiH2OH": {"spin": "singlet", "reacting_bonds": ["H–O 0.97 Å, order 0.93", "H–O 0.96 Å, order 0.94"], "dipole_D": 2.44, "symmetry_number": 1}, "Hf(OSiH2OSiH2OH)(CH3O)2Cp": {"spin": "singlet", "reacting_bonds": ["Hf–O 2.00 Å, order 0.86", "H–O 0.98 Å, order 0.85"], "charges_e": ["Hf +0.72"], "dipole_D": 2.19, "symmetry_number": 1}, "CH3OH": {"spin": "singlet", "reacting_bonds": ["H–O 0.96 Å, order 0.98"], "dipole_D": 1.78, "symmetry_number": 1}}, "doubts": ["Some of these results are doubtful; see the notes after them."], "notes_on_the_results": {"doubts": ["In the product the new group has bent back and binds the metal again (Hf–O 2.49 Å, order 0.28), which lowers its enthalpy and entropy. A surface may not allow that, unless it's by a neighbouring group of the site itself.", "Its highest saddle lies below the free reactants in electronic energy, where transition-state theory overstates the rate. No barrier was sought on the way into the complex before it."]}, "run_times": ["search over shapes, conformers and spins, with the learned potential OrbMol-v2, 2 runs (26 to 31 atoms): 138 to 225 s each on 16 vCPUs (AMD EPYC).", "ωB97X-D3(BJ) relaxations and vibrations, and single points in four functionals, in PySCF (26 atoms): 2,390 s on 16 vCPUs (AMD EPYC).", "search over shapes, conformers and spins, with the learned potential OrbMol-v2, 2 runs (6 to 11 atoms): 12 to 36 s each on 4 vCPUs (AMD EPYC, Intel Xeon).", "ωB97X-D3(BJ) relaxations and vibrations, and single points in four functionals, in PySCF (11 atoms): 267 s on 8 vCPUs (AMD EPYC).", "ωB97X-D3(BJ) relaxations and vibrations, and single points in four functionals, in PySCF (31 atoms): 5,170 s on 32 vCPUs (AMD EPYC).", "ωB97X-D3(BJ) relaxations and vibrations, and single points in four functionals, in PySCF (6 atoms): 31 s on 4 vCPUs (AMD EPYC).", "search for a reaction's path, with the learned potential OrbMol-v2, 2 runs (37 atoms): 2,781 to 2,902 s each on 16 vCPUs (AMD EPYC).", "ωB97X-D3(BJ) saddle search and vibrations, and single points in four functionals, in PySCF, 2 runs (37 atoms): 7,843 to 10,126 s each on 32 vCPUs (AMD EPYC, Intel Xeon).", "ωB97X-D3(BJ) relaxation of a complex, its vibrations, and single points in four functionals, in PySCF, 4 runs (37 atoms): 9,029 to 9,698 s each on 32 vCPUs (AMD EPYC)."]}